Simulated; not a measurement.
{"series": "Diffusion of P along grain boundaries of Ru (hcp)", "what_changes": "the boundary", "about": "These values are gathered from the members' own records, and the series may have further members that aren't given here. A pair of members is compared in the methods that have both. The methods disagree on it if two put it in opposite orders, each by more than any stated margin, and it's otherwise too close to tell if one is within that margin. Signs are counted likewise. A percentage is null where the mean size is within the margin. Agreement between methods doesn't show that they're right.", "quantities": [{"quantity": "activation energy in the easiest direction, in eV", "methods_and_checks": ["r²SCAN forms and saddles in the DFT code, from a learned potential's search, with the other methods as single points on those structures, scaled to their own lattices. They're at 0 K, with one defect in a small periodic cell. Each activation energy counts from the lowest state in its own cell, so a boundary that binds the mover can have a higher one than the crystal and still carry more. H, B, C, N and O were made to travel only as interstitials. This sort missed its lab check, of activation energies in metals. Differences between guests in one metal were off by 0.41 eV, or 148% of their measured size. Differences between metals' self-diffusion were off by 0.50 eV, or 54% of their measured size. Most guests' measurements are of the triple product, which includes segregation, and were compared with the route's top over the guest in the perfect crystal. The median of three of our higher-energy boundaries stood for a polycrystal. Each was taken in its easiest direction, though a real polycrystal needs the harder ones too."], "members": [{"member": "Σ13 (31-40)[0001] symmetric tilt boundary", "r²SCAN": 2.34, "PBEsol": 2.54, "RPBE": 2.13}, {"member": "(10-11)[1-210] symmetric tilt boundary", "r²SCAN": 3.32, "PBEsol": 3.61, "RPBE": 3.03}, {"member": "(11-22)[1-100] symmetric tilt boundary", "r²SCAN": 2.75, "PBEsol": 3.05, "RPBE": 2.5}, {"member": "(10-13)[1-210] symmetric tilt boundary", "note": "For P as an interstitial, or on a site beside an interstitial Ru atom, at the boundary: in this narrow cell it can travel through its periodic image, by a closed row of displaced atoms or by leaving a part of itself behind, which is no lone defect's route. Such forms, and the hops whose proposed paths do so, were set aside. ", "r²SCAN": 2.81, "PBEsol": 3.04, "RPBE": 2.54}, {"member": "(10-12)[1-210] symmetric tilt boundary", "r²SCAN": 2.63, "PBEsol": 2.88, "RPBE": 2.41}, {"member": "(11-21)[1-100] symmetric tilt boundary", "r²SCAN": 2.96, "PBEsol": 3.2, "RPBE": 2.78}, {"member": "(20-21)[1-210] symmetric tilt boundary", "r²SCAN": 2.6, "PBEsol": 2.76, "RPBE": 2.36}, {"member": "Σ7 (0001) twist boundary", "r²SCAN": 3.09, "PBEsol": 3.39, "RPBE": 2.85}, {"member": "Σ7 (21-30)[0001] symmetric tilt boundary", "note": "For P as an interstitial, or on a site beside an interstitial Ru atom, at the boundary: in this narrow cell it can travel through its periodic image, by a closed row of displaced atoms or by leaving a part of itself behind, which is no lone defect's route. Such forms, and the hops whose proposed paths do so, were set aside. ", "r²SCAN": 1.51, "PBEsol": 1.69, "RPBE": 1.39}, {"member": "(11-23)[1-100] symmetric tilt boundary", "r²SCAN": 0.95, "PBEsol": 1.12, "RPBE": 0.87}, {"member": "(21-31) twin boundary", "r²SCAN": 1.45, "PBEsol": 1.59, "RPBE": 1.38}, {"member": "(11-24)[1-100] symmetric tilt boundary", "r²SCAN": 2.26, "PBEsol": 2.33, "RPBE": 2.08}], "agreement": {"margin": 0.05, "all methods": {"on_each_member's_sign": {"agree": 12, "disagree": 0}, "on_each_pair's_order": {"agree": 62, "disagree": 0, "too_close_to_tell": 4}}, "PBEsol against r²SCAN": {"on_each_member's_sign": {"agree": 12, "disagree": 0}, "on_each_pair's_order": {"agree": 64, "disagree": 0, "too_close_to_tell": 2}, "mean_difference": 0.211, "mean_absolute_difference_as_percent_of_the_mean_size": 8.8, "mean_absolute_difference_in_changes_between_members_as_percent_of_their_mean_size": 10.0}, "RPBE against r²SCAN": {"on_each_member's_sign": {"agree": 12, "disagree": 0}, "on_each_pair's_order": {"agree": 62, "disagree": 0, "too_close_to_tell": 4}, "mean_difference": -0.196, "mean_absolute_difference_as_percent_of_the_mean_size": 8.2, "mean_absolute_difference_in_changes_between_members_as_percent_of_their_mean_size": 10.1}}}, {"quantity": "segregation energy of the lowest state, in eV (negative where it's bound)", "methods_and_checks": ["r²SCAN forms and saddles in the DFT code, from a learned potential's search, with the other methods as single points on those structures, scaled to their own lattices. They're at 0 K, with one defect in a small periodic cell. Each activation energy counts from the lowest state in its own cell, so a boundary that binds the mover can have a higher one than the crystal and still carry more. H, B, C, N and O were made to travel only as interstitials. This sort missed its lab check, of activation energies in metals. Differences between guests in one metal were off by 0.41 eV, or 148% of their measured size. Differences between metals' self-diffusion were off by 0.50 eV, or 54% of their measured size. Most guests' measurements are of the triple product, which includes segregation, and were compared with the route's top over the guest in the perfect crystal. The median of three of our higher-energy boundaries stood for a polycrystal. Each was taken in its easiest direction, though a real polycrystal needs the harder ones too."], "members": [{"member": "Σ13 (31-40)[0001] symmetric tilt boundary", "r²SCAN": -2.24, "PBEsol": -2.23, "RPBE": -2.09}, {"member": "(10-11)[1-210] symmetric tilt boundary", "r²SCAN": -1.13, "PBEsol": -1.14, "RPBE": -1.06}, {"member": "(11-22)[1-100] symmetric tilt boundary", "r²SCAN": -0.64, "PBEsol": -0.63, "RPBE": -0.61}, {"member": "(10-13)[1-210] symmetric tilt boundary", "note": "For P as an interstitial, or on a site beside an interstitial Ru atom, at the boundary: in this narrow cell it can travel through its periodic image, by a closed row of displaced atoms or by leaving a part of itself behind, which is no lone defect's route. Such forms, and the hops whose proposed paths do so, were set aside. ", "r²SCAN": -1.11, "PBEsol": -1.08, "RPBE": -1.03}, {"member": "(10-12)[1-210] symmetric tilt boundary", "r²SCAN": -1.5, "PBEsol": -1.52, "RPBE": -1.41}, {"member": "(11-21)[1-100] symmetric tilt boundary", "r²SCAN": -1.16, "PBEsol": -1.15, "RPBE": -1.1}, {"member": "(20-21)[1-210] symmetric tilt boundary", "r²SCAN": -1.37, "PBEsol": -1.32, "RPBE": -1.29}, {"member": "Σ7 (0001) twist boundary", "r²SCAN": -1.13, "PBEsol": -1.08, "RPBE": -1.07}, {"member": "Σ7 (21-30)[0001] symmetric tilt boundary", "note": "For P as an interstitial, or on a site beside an interstitial Ru atom, at the boundary: in this narrow cell it can travel through its periodic image, by a closed row of displaced atoms or by leaving a part of itself behind, which is no lone defect's route. Such forms, and the hops whose proposed paths do so, were set aside. ", "r²SCAN": -2.17, "PBEsol": -2.19, "RPBE": -2.04}, {"member": "(11-23)[1-100] symmetric tilt boundary", "r²SCAN": -1.71, "PBEsol": -1.69, "RPBE": -1.6}, {"member": "(21-31) twin boundary", "r²SCAN": -2.0, "PBEsol": -2.02, "RPBE": -1.95}, {"member": "(11-24)[1-100] symmetric tilt boundary", "r²SCAN": -2.21, "PBEsol": -2.22, "RPBE": -2.12}], "agreement": {"margin": 0.05, "all methods": {"on_each_member's_sign": {"agree": 12, "disagree": 0}, "on_each_pair's_order": {"agree": 57, "disagree": 0, "too_close_to_tell": 9}}, "PBEsol against r²SCAN": {"on_each_member's_sign": {"agree": 12, "disagree": 0}, "on_each_pair's_order": {"agree": 57, "disagree": 0, "too_close_to_tell": 9}, "mean_difference": 0.00833, "mean_absolute_difference_as_percent_of_the_mean_size": 1.4, "mean_absolute_difference_in_changes_between_members_as_percent_of_their_mean_size": 4.8}, "RPBE against r²SCAN": {"on_each_member's_sign": {"agree": 12, "disagree": 0}, "on_each_pair's_order": {"agree": 57, "disagree": 0, "too_close_to_tell": 9}, "mean_difference": 0.0833, "mean_absolute_difference_as_percent_of_the_mean_size": 5.4, "mean_absolute_difference_in_changes_between_members_as_percent_of_their_mean_size": 6.4}}}, {"quantity": "activation energy in the easiest direction less the perfect crystal's, in eV", "methods_and_checks": ["r²SCAN forms and saddles in the DFT code, from a learned potential's search, with the other methods as single points on those structures, scaled to their own lattices. They're at 0 K, with one defect in a small periodic cell. Each activation energy counts from the lowest state in its own cell, so a boundary that binds the mover can have a higher one than the crystal and still carry more. H, B, C, N and O were made to travel only as interstitials. This sort missed its lab check, of activation energies in metals. Differences between guests in one metal were off by 0.41 eV, or 148% of their measured size. Differences between metals' self-diffusion were off by 0.50 eV, or 54% of their measured size. Most guests' measurements are of the triple product, which includes segregation, and were compared with the route's top over the guest in the perfect crystal. The median of three of our higher-energy boundaries stood for a polycrystal. Each was taken in its easiest direction, though a real polycrystal needs the harder ones too."], "members": [{"member": "Σ13 (31-40)[0001] symmetric tilt boundary", "r²SCAN": -1.28, "PBEsol": -1.42, "RPBE": -1.22}, {"member": "(10-11)[1-210] symmetric tilt boundary", "r²SCAN": -0.3, "PBEsol": -0.35, "RPBE": -0.33}, {"member": "(11-22)[1-100] symmetric tilt boundary", "r²SCAN": -0.87, "PBEsol": -0.91, "RPBE": -0.85}, {"member": "(10-13)[1-210] symmetric tilt boundary", "note": "For P as an interstitial, or on a site beside an interstitial Ru atom, at the boundary: in this narrow cell it can travel through its periodic image, by a closed row of displaced atoms or by leaving a part of itself behind, which is no lone defect's route. Such forms, and the hops whose proposed paths do so, were set aside. ", "r²SCAN": -0.81, "PBEsol": -0.92, "RPBE": -0.81}, {"member": "(10-12)[1-210] symmetric tilt boundary", "r²SCAN": -0.99, "PBEsol": -1.08, "RPBE": -0.94}, {"member": "(11-21)[1-100] symmetric tilt boundary", "r²SCAN": -0.66, "PBEsol": -0.76, "RPBE": -0.58}, {"member": "(20-21)[1-210] symmetric tilt boundary", "r²SCAN": -1.02, "PBEsol": -1.21, "RPBE": -0.99}, {"member": "Σ7 (0001) twist boundary", "r²SCAN": -0.53, "PBEsol": -0.57, "RPBE": -0.5}, {"member": "Σ7 (21-30)[0001] symmetric tilt boundary", "note": "For P as an interstitial, or on a site beside an interstitial Ru atom, at the boundary: in this narrow cell it can travel through its periodic image, by a closed row of displaced atoms or by leaving a part of itself behind, which is no lone defect's route. Such forms, and the hops whose proposed paths do so, were set aside. ", "r²SCAN": -2.11, "PBEsol": -2.28, "RPBE": -1.96}, {"member": "(11-23)[1-100] symmetric tilt boundary", "r²SCAN": -2.67, "PBEsol": -2.84, "RPBE": -2.49}, {"member": "(21-31) twin boundary", "r²SCAN": -2.17, "PBEsol": -2.38, "RPBE": -1.97}, {"member": "(11-24)[1-100] symmetric tilt boundary", "r²SCAN": -1.36, "PBEsol": -1.64, "RPBE": -1.27}], "agreement": {"margin": 0.05, "all methods": {"on_each_member's_sign": {"agree": 12, "disagree": 0}, "on_each_pair's_order": {"agree": 62, "disagree": 0, "too_close_to_tell": 4}}, "PBEsol against r²SCAN": {"on_each_member's_sign": {"agree": 12, "disagree": 0}, "on_each_pair's_order": {"agree": 64, "disagree": 0, "too_close_to_tell": 2}, "mean_difference": -0.132, "mean_absolute_difference_as_percent_of_the_mean_size": 10.8, "mean_absolute_difference_in_changes_between_members_as_percent_of_their_mean_size": 10.5}, "RPBE against r²SCAN": {"on_each_member's_sign": {"agree": 12, "disagree": 0}, "on_each_pair's_order": {"agree": 62, "disagree": 0, "too_close_to_tell": 4}, "mean_difference": 0.0717, "mean_absolute_difference_as_percent_of_the_mean_size": 6.2, "mean_absolute_difference_in_changes_between_members_as_percent_of_their_mean_size": 10.0}}}, {"quantity": "activation energy of that mover's dilute flux in the easiest direction less the perfect crystal's, in eV (with the segregation energy counted)", "methods_and_checks": ["r²SCAN forms and saddles in the DFT code, from a learned potential's search, with the other methods as single points on those structures, scaled to their own lattices. They're at 0 K, with one defect in a small periodic cell. Each activation energy counts from the lowest state in its own cell, so a boundary that binds the mover can have a higher one than the crystal and still carry more. H, B, C, N and O were made to travel only as interstitials. This sort missed its lab check, of activation energies in metals. Differences between guests in one metal were off by 0.41 eV, or 148% of their measured size. Differences between metals' self-diffusion were off by 0.50 eV, or 54% of their measured size. Most guests' measurements are of the triple product, which includes segregation, and were compared with the route's top over the guest in the perfect crystal. The median of three of our higher-energy boundaries stood for a polycrystal. Each was taken in its easiest direction, though a real polycrystal needs the harder ones too."], "members": [{"member": "Σ13 (31-40)[0001] symmetric tilt boundary", "r²SCAN": -3.52, "PBEsol": -3.65, "RPBE": -3.31}, {"member": "(10-11)[1-210] symmetric tilt boundary", "r²SCAN": -1.43, "PBEsol": -1.48, "RPBE": -1.38}, {"member": "(11-22)[1-100] symmetric tilt boundary", "r²SCAN": -1.5, "PBEsol": -1.53, "RPBE": -1.46}, {"member": "(10-13)[1-210] symmetric tilt boundary", "note": "For P as an interstitial, or on a site beside an interstitial Ru atom, at the boundary: in this narrow cell it can travel through its periodic image, by a closed row of displaced atoms or by leaving a part of itself behind, which is no lone defect's route. Such forms, and the hops whose proposed paths do so, were set aside. ", "r²SCAN": -1.92, "PBEsol": -2.0, "RPBE": -1.84}, {"member": "(10-12)[1-210] symmetric tilt boundary", "r²SCAN": -2.48, "PBEsol": -2.61, "RPBE": -2.35}, {"member": "(11-21)[1-100] symmetric tilt boundary", "r²SCAN": -1.83, "PBEsol": -1.91, "RPBE": -1.68}, {"member": "(20-21)[1-210] symmetric tilt boundary", "r²SCAN": -2.38, "PBEsol": -2.53, "RPBE": -2.27}, {"member": "Σ7 (0001) twist boundary", "r²SCAN": -1.65, "PBEsol": -1.65, "RPBE": -1.57}, {"member": "Σ7 (21-30)[0001] symmetric tilt boundary", "note": "For P as an interstitial, or on a site beside an interstitial Ru atom, at the boundary: in this narrow cell it can travel through its periodic image, by a closed row of displaced atoms or by leaving a part of itself behind, which is no lone defect's route. Such forms, and the hops whose proposed paths do so, were set aside. ", "r²SCAN": -4.29, "PBEsol": -4.47, "RPBE": -4.01}, {"member": "(11-23)[1-100] symmetric tilt boundary", "r²SCAN": -4.38, "PBEsol": -4.53, "RPBE": -4.09}, {"member": "(21-31) twin boundary", "r²SCAN": -4.17, "PBEsol": -4.39, "RPBE": -3.92}, {"member": "(11-24)[1-100] symmetric tilt boundary", "r²SCAN": -3.57, "PBEsol": -3.86, "RPBE": -3.39}], "agreement": {"margin": 0.05, "all methods": {"on_each_member's_sign": {"agree": 12, "disagree": 0}, "on_each_pair's_order": {"agree": 64, "disagree": 0, "too_close_to_tell": 2}}, "PBEsol against r²SCAN": {"on_each_member's_sign": {"agree": 12, "disagree": 0}, "on_each_pair's_order": {"agree": 64, "disagree": 0, "too_close_to_tell": 2}, "mean_difference": -0.124, "mean_absolute_difference_as_percent_of_the_mean_size": 4.5, "mean_absolute_difference_in_changes_between_members_as_percent_of_their_mean_size": 7.2}, "RPBE against r²SCAN": {"on_each_member's_sign": {"agree": 12, "disagree": 0}, "on_each_pair's_order": {"agree": 65, "disagree": 0, "too_close_to_tell": 1}, "mean_difference": 0.154, "mean_absolute_difference_as_percent_of_the_mean_size": 5.6, "mean_absolute_difference_in_changes_between_members_as_percent_of_their_mean_size": 7.8}}}]}